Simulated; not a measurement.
{"formula": "Zr6SiBi2", "space_group": "P-62m", "property": "Bader charges", "method": {"name": "r²SCAN, with Bader's analysis of the density", "program": "our DFT code", "known_error": "In our tests on over 100 crystals, our DFT code's and VASP's mean charges of an element differed by 0.01 e in the median, and by about 0.3 e at most, in perchlorates, where our DFT code's match a calculation with all the electrons."}, "notes": ["A Bader charge is not an oxidation state: in a salt it's usually smaller, and in an alloy it also counts how the atoms share the space.", "Our own script averages the atoms' charges, and gives any maximum of the density on a bond between two like atoms of a non-metal or metalloid to those atoms.", "Electrons between the atoms, as in an electride, count as an atom's unless the density has a maximum there.", "The values leave out spin–orbit coupling."], "structure": {"cell": {"a": 7.664, "c": 3.984}, "sites": [["Zr", "3f", 0.3873, 0, 0], ["Zr", "3g", 0.7633, 0, 0.5], ["Si", "1a", 0, 0, 0], ["Bi", "2d", "1/3", "2/3", 0.5]], "relaxed_in": "r²SCAN", "starting_structure": "a guess, made by putting other elements into another crystal's structure, and relaxing or resizing it with learned potentials"}, "values": {"mean_charges_e": {"Zr": 0.96, "Si": -2.27, "Bi": -1.73}, "mean_basin_volumes_Å3": {"Zr": 18.6, "Si": 24.7, "Bi": 33.3}}, "ground_state": {"method": "r²SCAN", "program": "our DFT code", "energy_above_hull_meV_per_atom": 0, "magnetic_order": "none"}, "run_times": {"this_property": ["Our DFT code, r²SCAN single point with Bader charges (9 atoms, 637 k-points): 38 s on 4 vCPUs (AMD EPYC)."]}}